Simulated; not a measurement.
{"material": "Fd-3m MgRh₂O₄(110) on P-4m2 InGaAs₂(100) [zincblende (110)]", "family": "junctions of semiconductors and insulators", "design": {"substrate": "InGaAs2", "film": "MgRh2O4", "fit": 1}, "method": "One abrupt interface between two stoichiometric slabs in vacuum, at 0 K, with the film strained to the substrate. Indices are on the axes of each space group's standard setting. Each crystal was relaxed beforehand in r²SCAN+rVV10 in VASP. The learned potential PET-MAD ranked its faces and endings, and with D3 chose the arrangement, and but for magnetic metals and some other magnets set the film's thinning and inner displacements and each slab's far face, which DFT holds as they are. r²SCAN+rVV10 in our DFT code (PAW, 480 eV, dipole correction) relaxed up to 6 Å on each side of the interface, and the same atoms of each slab alone, for up to three pairs of endings. The values are those of the pair with the highest work of separation less the cost of its two cuts, which is the potential's less what the bare slabs gain in DFT. Band edges are those of the unstrained bulk crystals in HSE06, plus any spin–orbit shift from r²SCAN in VASP, lined up by the atoms' potentials in each slab's middle, and followed to the interface along any field there.", "check_against_measurements": {"summary": "The valence offsets were compared with published measurements on 103 pairs, whatever face was measured, and the conduction offsets on 40, many of them derived from measured gaps. They were 0.91 and 0.93 eV off (root mean square). Half of the valence offsets were within 0.38 eV, but 19 missed by over 1 eV, and the worst by 3.9 eV. Sorted afterwards, those with a face that is said to be made neutral by a partly filled plane, or with a warning of a field, did no better than predicting no change, and those with a gap of over 6 eV were about 1.2 eV off. The work and the dipole are unchecked. About a fifth of the library was added after this comparison: most of its magnets, ordered alloys and semimetals, every crystal of over 24 atoms, and those with Pr, Nd or a noble gas.", "properties": {"valence offset": {"bar": "missed, with a mean error in a change of 0.92 eV, against a bar of 0.35 and 1.76 for predicting no change", "least_change_taken_as_resolved": "0.95 eV"}, "conduction offset": {"bar": "missed, with a mean error in a change of 0.70 eV, against a bar of 0.35 and 1.42 for predicting no change", "least_change_taken_as_resolved": "0.95 eV"}}}, "known_limit": "Our DFT code often warns that a k-mesh, which is shifted off Γ, lacks the crystal's symmetry. For 107 bulk crystals with that warning, the HSE06 gaps were within 0.1 eV of VASP's. Its effect on the slabs is untested.", "warnings": ["Under this face, InGaAs₂'s ordered cell has planes with unlike shares of In and Ga, where a random alloy's are alike. So its bare levels and the values belong to this ordering and ending, and needn't be the alloy's.", "InGaAs₂ is a small ordered cell, which stands for a crystal whose mixed atoms are usually disordered. Its gap and band edges may differ from a random one's by a few tenths of an eV.", "Nothing tests how far the two crystals would react in time, or whether this interface could be grown. Other faces, endings or oxygen contents can give very different values."], "caution": "Some of these results are doubtful; see the notes after them.", "substrate": {"formula": "InGaAs2", "space_group": "P-4m2", "lattice_lengths_A": [4.129, 4.129, 5.929], "face": "(100)", "cells_in_the_ending": 1, "outer_planes_before_relaxing": "GaAs, InAs at 2.1 Å", "on_the_relaxed_bare_face": "each element's outermost atom lies at a depth of 0.0 Å for As, 0.8 Å for Ga and 2.2 Å for In", "hse06_gap_eV": 0.56, "r2scan_rvv10_gap_without_spin_orbit_coupling_eV": 0.33, "spin_orbit_coupling_included": true, "bare_ionisation_energy_eV": 5.18, "bare_electron_affinity_eV": 4.62}, "film": {"formula": "MgRh2O4", "space_group": "Fd-3m", "lattice_lengths_A": [8.526, 8.526, 8.526], "face": "(110)", "cells_in_the_ending": 1, "outer_planes_before_relaxing": "RhO₂, Mg₂Rh₂O₄ at 1.6 Å (the cut goes through a plane of Rh₂O₄, and leaves it partly filled, with RhO₂)", "on_the_relaxed_bare_face": "each element's outermost atom lies at a depth of 0.0 Å for O, 0.0 Å for Rh and 1.2 Å for Mg", "note": "The lattice lengths are the unstrained crystal's, and the bare levels the strained film's.", "hse06_gap_eV": 3.12, "r2scan_rvv10_gap_without_spin_orbit_coupling_eV": 1.57, "spin_orbit_coupling_included": true, "bare_ionisation_energy_eV": 6.3, "bare_electron_affinity_eV": 3.18}, "fit": "1 cell of MgRh₂O₄(110) on 2 of InGaAs₂(100), with [1-10] along [001], in 49.0 Å² and 160 atoms; the film is strained by −1.7% and −3.1% in the plane and +2.8% along its normal", "values": {"valence_offset_eV": -1.15, "conduction_offset_eV": 1.41, "work_of_separation_J_per_m2": 2.06, "shortest_distance_across_A": 1.93, "interface_dipole_eV": -0.03, "alignment": "straddling (type I), with the lower conduction edge in InGaAs₂ and the higher valence edge in InGaAs₂"}, "standard_errors": {"work_of_separation_J_per_m2": 0.1, "valence_offset_eV": 0.01, "conduction_offset_eV": 0.01, "interface_dipole_eV": 0.04, "shortest_distance_across_A": 0.05}, "definitions": {"valence_offset_eV": "The film's valence edge less the substrate's.", "conduction_offset_eV": "The film's conduction edge less the substrate's.", "work_of_separation_J_per_m2": "The energy to part the interface into two relaxed slabs, with the film still strained.", "shortest_distance_across_A": "The shortest distance between an atom of the substrate and one of the film.", "interface_dipole_eV": "How far joining raises the film's levels against the substrate's, from where a common vacuum level puts them.", "standard_errors": "Rough allowances for tied endings, a field in a slab, charge in r²SCAN's bands or a semimetal's gap on the k-mesh. They aren't statistical, and leave out the method's own error."}, "search": ["the learned potential PET-MAD, with D3's dispersion, relaxed 64 placings of 6 pairs of endings, and has a work of separation of 1.88 J/m² for this one", "InGaAs₂ ends, before relaxing and in one cell of its face, in GaAs, InAs at 2.1 Å", "MgRh₂O₄ ends, before relaxing and in one cell of its face, in RhO₂, Mg₂Rh₂O₄ at 1.6 Å (the cut goes through a plane of Rh₂O₄, and leaves it partly filled, with RhO₂)", "InGaAs₂'s indices are on its ordered cell's axes, and its (100) is the (110) face of its parent zincblende"], "other_endings": ["in the same DFT with InGaAs₂ ending in InAs, GaAs at 2.1 Å and MgRh₂O₄ ending in RhO₂, Mg₂Rh₂O₄ at 1.5 Å, Rh₂O₄ at 3.0 Å (the cut goes through a plane of Rh₂O₄, and leaves it partly filled, with RhO₂), which ranks 0.03 J/m² behind: valence offset −1.17 eV, conduction offset +1.39 eV, dipole −0.10 eV and work of separation 2.26 J/m², with a bare ionisation energy of 4.96 eV for InGaAs₂, a bare ionisation energy of 6.03 eV for MgRh₂O₄ and O–As nearest across (its joined cell's furthest atom, of In, moved 1.44 Å; less sure, for a field in a slab, next to no gap in the joined cell, states deep in a bare slab's gap, a rearranged joined cell and the start of a reaction or of mixing)", "in the same DFT with MgRh₂O₄ ending in MgRhO₂, Rh₂O₄ at 1.5 Å (the cut goes through a plane of Mg₂Rh₂O₄, and leaves it partly filled, with MgRhO₂), which ranks 0.26 J/m² behind: valence offset −0.59 eV, conduction offset +1.97 eV, dipole −0.02 eV and work of separation 2.05 J/m², with a bare ionisation energy of 5.75 eV for MgRh₂O₄ and O–As nearest across (its joined cell's furthest atom, of As, moved 1.16 Å; less sure, for charge in r²SCAN's own bands, states deep in a bare slab's gap and a rearranged bare slab)", "another pair of endings ties with the first, in this ranking or in the potential's alone, so its values could have come first"], "bonding": "shortest distance across 1.93 Å (O–Ga, the film's atom first); contacts within 1.17 times their covalent radii and 0.7 Å of both atoms' shortest: O–Ga 6.1 per nm² at 1.93–2.13 Å, O–In 2.0 per nm² at 2.35 Å, Rh–As 8.2 per nm² at 2.38–2.79 Å, Rh–Ga 2.0 per nm² at 2.47 Å, Mg–As 4.1 per nm² at 2.88–3.00 Å", "structure": {"cell_A": [[0.0, 5.929, 0.0], [-8.257, 0.0, 0.0], [0.0, 0.0, 61.44]], "symbols": "In As Ga As In As Ga As In As Ga As In As Ga As In As Ga As In As Ga As In As Ga As In As Ga As In As Ga As In As Ga As In As Ga As In As Ga As O Rh O Mg Mg Rh Rh O O O O O O Rh Rh O O Mg Mg Rh Rh O O O O O O Rh Rh O O Mg Mg Rh Rh O O O O O O Rh Rh O O Mg Mg Rh Rh O O O O O O Rh Rh O O Mg Mg Rh Rh O O O O O O Rh Rh O O Mg Mg Rh Rh O O O O O O Rh Rh O O Mg Mg Rh Rh O O O O O O Rh Rh O O Mg Mg Rh Rh O O O O O Rh O", "substrate_atoms": 48, "positions_from_the_learned_potential_A": [[-4.13, 5.51, 7.18], [-2.07, 4.1, 6.54], [-2.06, 2.98, 8.74], [-4.13, 1.6, 8.79], [-4.13, 5.92, 10.88], [-2.06, 4.31, 10.85], [-2.06, 2.96, 12.93], [-4.13, 1.6, 12.93], [-4.13, 0.0, 14.99], [-2.06, 4.33, 14.99], [-2.06, 2.96, 17.06], [-4.13, 1.6, 17.06], [-4.13, 0.0, 19.12], [-2.06, 4.33, 19.12], [-2.06, 2.96, 21.18], [-4.13, 1.6, 21.18], [-4.13, 0.0, 23.25], [-2.06, 4.33, 23.25], [-2.17, 2.84, 25.19], [-4.16, 1.43, 25.5], [-4.15, 5.85, 27.97], [-2.08, 4.5, 26.96], [-1.8, 3.02, 28.8], [-4.04, 2.22, 29.56], [-0.01, 5.51, 7.18], [-6.2, 4.1, 6.54], [-6.19, 2.98, 8.74], [-8.26, 1.6, 8.79], [-8.26, 5.92, 10.88], [-6.19, 4.31, 10.85], [-6.19, 2.96, 12.93], [0.0, 1.6, 12.93], [0.0, 0.0, 14.99], [-6.19, 4.33, 14.99], [-6.19, 2.96, 17.06], [0.0, 1.6, 17.06], [0.0, 0.0, 19.12], [-6.19, 4.33, 19.12], [-6.19, 2.96, 21.18], [0.0, 1.6, 21.18], [0.0, 0.0, 23.25], [-6.19, 4.33, 23.25], [-6.07, 2.98, 25.34], [-8.21, 1.7, 25.22], [-8.12, 5.87, 27.09], [-6.19, 4.22, 27.53], [-6.58, 2.96, 29.78], [-0.22, 1.25, 29.29], [-3.96, 2.29, 54.9], [-5.79, 2.32, 54.74], [-7.9, 2.33, 54.58], [-2.79, 2.32, 53.36], [-4.88, 5.29, 53.21], [-8.05, 0.8, 53.29], [-8.06, 3.86, 53.3], [-5.99, 3.7, 53.33], [-1.75, 3.93, 53.16], [-5.99, 0.96, 53.33], [-1.74, 0.72, 53.15], [-7.95, 2.33, 51.87], [-8.08, 5.29, 51.85], [-1.84, 5.29, 51.73], [-5.96, 2.33, 51.75], [-3.92, 2.32, 51.61], [-3.87, 5.29, 51.58], [-7.04, 5.29, 50.19], [-0.79, 2.32, 50.21], [-3.89, 3.8, 50.19], [-3.9, 0.85, 50.19], [-1.88, 0.71, 50.16], [-5.94, 1.0, 50.22], [-1.87, 3.93, 50.17], [-5.94, 3.65, 50.22], [-3.87, 5.29, 48.79], [-3.93, 2.33, 48.79], [-5.97, 2.32, 48.65], [-1.84, 5.29, 48.65], [-8.06, 5.29, 48.51], [-8.0, 2.32, 48.5], [-2.9, 2.32, 47.1], [-4.9, 5.29, 47.1], [-8.03, 0.84, 47.1], [-8.03, 3.81, 47.1], [-5.99, 3.66, 47.1], [-1.81, 3.95, 47.1], [-6.0, 0.98, 47.1], [-1.8, 0.7, 47.1], [-8.0, 2.32, 45.69], [-8.06, 5.29, 45.69], [-1.84, 5.29, 45.55], [-5.96, 2.32, 45.55], [-3.93, 2.33, 45.41], [-3.87, 5.29, 45.41], [-7.03, 5.29, 44.0], [-0.77, 2.32, 44.0], [-3.9, 3.81, 44.0], [-3.9, 0.84, 44.0], [-1.87, 0.7, 44.0], [-5.93, 0.98, 44.0], [-1.87, 3.95, 44.0], [-5.93, 3.66, 44.0], [-3.87, 5.29, 42.6], [-3.93, 2.33, 42.59], [-5.97, 2.32, 42.45], [-1.84, 5.29, 42.45], [-8.06, 5.29, 42.31], [-8.0, 2.32, 42.31], [-2.9, 2.32, 40.9], [-4.9, 5.29, 40.9], [-8.03, 0.84, 40.9], [-8.03, 3.81, 40.9], [-5.99, 3.66, 40.9], [-1.81, 3.95, 40.9], [-6.0, 0.98, 40.9], [-1.8, 0.7, 40.9], [-8.0, 2.32, 39.5], [-8.06, 5.29, 39.49], [-1.84, 5.29, 39.35], [-5.96, 2.32, 39.36], [-3.93, 2.33, 39.21], [-3.87, 5.29, 39.21], [-7.03, 5.29, 37.81], [-0.77, 2.32, 37.8], [-3.9, 3.81, 37.81], [-3.9, 0.84, 37.8], [-1.87, 0.7, 37.8], [-5.93, 0.98, 37.8], [-1.87, 3.95, 37.81], [-5.93, 3.66, 37.81], [-3.87, 5.29, 36.4], [-3.93, 2.33, 36.4], [-5.97, 2.32, 36.26], [-1.84, 5.29, 36.26], [-8.06, 5.29, 36.12], [-8.0, 2.32, 36.11], [-2.94, 2.32, 34.65], [-4.91, 5.28, 34.7], [-8.03, 0.85, 34.72], [-8.03, 3.8, 34.71], [-6.0, 3.65, 34.69], [-1.81, 3.93, 34.73], [-6.0, 0.99, 34.7], [-1.81, 0.72, 34.74], [-7.99, 2.32, 33.33], [-8.07, 5.3, 33.35], [-1.87, 5.31, 33.2], [-5.97, 2.29, 33.1], [-3.97, 2.32, 32.96], [-3.88, 5.25, 33.05], [-6.95, 5.25, 31.74], [-0.72, 2.42, 31.66], [-3.89, 3.77, 31.52], [-3.87, 0.87, 31.5], [-1.88, 0.81, 31.79], [-5.92, 0.95, 31.59], [-1.94, 3.93, 31.75], [-5.86, 3.61, 31.55], [-3.58, 5.32, 30.17], [-1.47, 5.0, 30.16], [-7.96, 4.1, 30.52]], "relaxed_positions_A": [[-4.13, 5.51, 7.18], [-2.07, 4.1, 6.54], [-2.06, 2.98, 8.74], [-4.13, 1.6, 8.79], [-4.13, 5.92, 10.88], [-2.06, 4.31, 10.85], [-2.06, 2.96, 12.93], [-4.13, 1.6, 12.93], [-4.13, 0.0, 14.99], [-2.06, 4.33, 14.99], [-2.06, 2.96, 17.06], [-4.13, 1.6, 17.06], [-4.13, 0.0, 19.12], [-2.06, 4.33, 19.12], [-2.06, 2.96, 21.18], [-4.13, 1.6, 21.18], [-4.13, 0.0, 23.25], [-2.06, 4.33, 23.25], [-2.16, 2.85, 25.23], [-4.15, 1.42, 25.48], [-4.29, 5.81, 27.9], [-2.07, 4.49, 27.15], [-1.86, 2.59, 28.63], [-4.14, 2.24, 29.45], [-0.01, 5.51, 7.18], [-6.2, 4.1, 6.54], [-6.19, 2.98, 8.74], [-8.26, 1.6, 8.79], [-8.26, 5.92, 10.88], [-6.19, 4.31, 10.85], [-6.19, 2.96, 12.93], [0.0, 1.6, 12.93], [0.0, 0.0, 14.99], [-6.19, 4.33, 14.99], [-6.19, 2.96, 17.06], [0.0, 1.6, 17.06], [0.0, 0.0, 19.12], [-6.19, 4.33, 19.12], [-6.19, 2.96, 21.18], [0.0, 1.6, 21.18], [0.0, 0.0, 23.25], [-6.19, 4.33, 23.25], [-6.06, 2.98, 25.32], [-8.21, 1.71, 25.22], [-8.05, 5.81, 27.02], [-6.25, 4.06, 27.54], [-6.58, 2.71, 30.07], [-0.35, 0.87, 29.36], [-4.02, 2.43, 54.88], [-5.85, 2.46, 54.72], [-7.96, 2.46, 54.56], [-2.85, 2.46, 53.34], [-4.94, 5.43, 53.19], [-8.12, 0.93, 53.27], [-8.12, 3.99, 53.28], [-6.05, 3.83, 53.31], [-1.81, 4.06, 53.14], [-6.05, 1.09, 53.31], [-1.81, 0.86, 53.13], [-8.02, 2.46, 51.85], [-8.14, 5.43, 51.83], [-1.9, 5.42, 51.71], [-6.02, 2.46, 51.73], [-3.99, 2.46, 51.59], [-3.93, 5.42, 51.56], [-7.1, 5.42, 50.17], [-0.85, 2.46, 50.19], [-3.96, 3.93, 50.18], [-3.96, 0.98, 50.17], [-1.94, 0.84, 50.15], [-6.0, 1.13, 50.2], [-1.94, 4.07, 50.15], [-6.0, 3.79, 50.2], [-3.93, 5.42, 48.77], [-4.0, 2.46, 48.77], [-6.03, 2.46, 48.63], [-1.9, 5.42, 48.63], [-8.12, 5.43, 48.49], [-8.06, 2.46, 48.48], [-2.96, 2.46, 47.08], [-4.96, 5.42, 47.08], [-8.09, 0.98, 47.08], [-8.09, 3.94, 47.08], [-6.06, 3.8, 47.08], [-1.87, 4.08, 47.08], [-6.06, 1.12, 47.08], [-1.87, 0.83, 47.08], [-8.06, 2.46, 45.67], [-8.13, 5.42, 45.67], [-1.9, 5.42, 45.53], [-6.03, 2.46, 45.53], [-3.99, 2.46, 45.39], [-3.93, 5.42, 45.39], [-7.09, 5.42, 43.98], [-0.84, 2.46, 43.98], [-3.96, 3.94, 43.98], [-3.96, 0.98, 43.98], [-1.93, 0.83, 43.98], [-6.0, 1.12, 43.98], [-1.93, 4.08, 43.98], [-5.99, 3.8, 43.98], [-3.93, 5.42, 42.58], [-4.0, 2.46, 42.57], [-6.03, 2.46, 42.43], [-1.9, 5.42, 42.43], [-8.12, 5.43, 42.29], [-8.06, 2.46, 42.29], [-2.96, 2.46, 40.88], [-4.96, 5.42, 40.88], [-8.09, 0.98, 40.88], [-8.09, 3.94, 40.88], [-6.06, 3.8, 40.88], [-1.87, 4.08, 40.88], [-6.06, 1.12, 40.89], [-1.87, 0.83, 40.88], [-8.06, 2.46, 39.48], [-8.13, 5.42, 39.48], [-1.9, 5.42, 39.33], [-6.03, 2.46, 39.34], [-3.99, 2.46, 39.19], [-3.93, 5.42, 39.19], [-7.09, 5.42, 37.79], [-0.84, 2.46, 37.78], [-3.96, 3.94, 37.79], [-3.96, 0.98, 37.78], [-1.93, 0.83, 37.79], [-6.0, 1.12, 37.78], [-1.93, 4.08, 37.79], [-5.99, 3.8, 37.79], [-3.93, 5.42, 36.38], [-4.0, 2.46, 36.38], [-6.03, 2.46, 36.24], [-1.9, 5.42, 36.24], [-8.12, 5.43, 36.1], [-8.06, 2.46, 36.09], [-3.0, 2.47, 34.65], [-4.98, 5.41, 34.68], [-8.09, 0.98, 34.7], [-8.09, 3.94, 34.69], [-6.05, 3.77, 34.67], [-1.87, 4.08, 34.7], [-6.06, 1.13, 34.67], [-1.87, 0.87, 34.74], [-8.04, 2.46, 33.32], [-8.15, 5.44, 33.29], [-1.94, 5.48, 33.19], [-6.03, 2.44, 33.09], [-4.04, 2.41, 32.91], [-3.96, 5.35, 33.01], [-7.16, 5.35, 31.56], [-0.83, 2.52, 31.68], [-3.92, 3.89, 31.53], [-3.93, 0.97, 31.45], [-2.0, 0.97, 31.82], [-6.09, 1.16, 31.45], [-1.95, 4.13, 31.8], [-5.9, 3.8, 31.57], [-3.66, 5.39, 30.13], [-1.71, 4.7, 29.9], [-8.09, 3.85, 30.44]], "largest_force_eV_per_A": 0.073}, "notes_on_the_results": {"warnings": ["The slab of MgRh₂O₄ carries a field, by which its levels are put 0.13 eV higher at the interface than in its middle. The values are less sure for that.", "Alone, the slab of MgRh₂O₄ has states deep in its gap, as a face that isn't fully reconstructed does. Its bare levels, the dipole and the work may therefore be far from a real surface's, and so may the line-up where the crystals hardly bond.", "The joined cell has next to no gap in r²SCAN, so the offsets depend on how the states there are filled.", "The joined cell has rearranged, moving an atom of O in MgRh₂O₄ by 1.7 Å, and another search could end elsewhere.", "Alone, the slab of MgRh₂O₄ has rearranged, moving an atom of O by 1.3 Å, much as in the joined cell. Its bare levels are that slab's, and the work is measured against it."]}, "run_times": ["structure search with the learned potential PET-MAD and D3 (160 atoms): 411 s on 16 vCPUs (Intel Xeon).", "r²SCAN+rVV10 potentials and edges of a bulk crystal in our DFT code, 2 runs (4 to 14 atoms): 6 s each on 16 vCPUs (AMD EPYC).", "HSE06 band edges of a bulk crystal in our DFT code, 2 runs (4 to 14 atoms): 7 to 12 s each on 16 vCPUs (AMD EPYC).", "r²SCAN+rVV10 relaxation of a slab in our DFT code, 8 runs (48 to 160 atoms): 67 to 2,524 s each on 16 vCPUs (Intel Xeon).", "r²SCAN+rVV10 single point of a slab in our DFT code, 8 runs (48 to 160 atoms): 88 to 530 s each on 16 vCPUs (Intel Xeon)."]}